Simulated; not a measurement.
{"series": "Pairs of Mg on a site of Al with a defect on a site of Al in wurtzite AlN, at the charge 0", "what_changes": "the partner", "about": "These values are gathered from the members' own records, and the series may have further members that aren't given here. A pair of members is compared in the methods that have both. The methods disagree on it if two put it in opposite orders, each by more than any stated margin, and it's otherwise too close to tell if one is within that margin. Signs are counted likewise. A percentage is null where the mean size is within the margin. Agreement between methods doesn't show that they're right.", "quantities": [{"quantity": "the relaxation volume, in Å³", "methods_and_checks": ["Plane-wave PAW DFT, from supercells' stresses, with each method on its own lattice. Against measurements, and as a share of their mean size, HSE06 missed the volumes of 12 dopants in Si, Ge, GaAs and diamond by 20% on average, the pressure shifts of 16 levels in Si, Ge, GaAs and InP by 19%, and the traceless dipoles of 6 defects in Si and diamond by 26%, with every clear sign right. Most of those levels' shifts are largely the band's own. No other host was checked, and so no oxide or nitride."], "members": [{"member": "B on a site of Al", "HSE06": 0.5, "DD-r²SCAN": 0.5, "r²SCAN": 0.4}, {"member": "Be on a site of Al", "HSE06": 3.9, "DD-r²SCAN": 4.0, "r²SCAN": 3.4}, {"member": "Ca on a site of Al", "HSE06": 16.9, "DD-r²SCAN": 16.8, "r²SCAN": 16.7}, {"member": "Ge on a site of Al", "HSE06": 5.1, "DD-r²SCAN": 4.9, "r²SCAN": 5.1, "HSEsol": 4.8}, {"member": "Hf on a site of Al", "HSE06": 12.1, "DD-r²SCAN": 12.0, "r²SCAN": 12.1, "HSEsol": 11.7}, {"member": "Li on a site of Al", "HSE06": 9.3, "DD-r²SCAN": 9.4, "r²SCAN": 8.8}, {"member": "Mg on a site of Al", "HSE06": 10.5, "DD-r²SCAN": 10.6, "r²SCAN": 9.6}, {"member": "Si on a site of Al", "HSE06": 1.0, "DD-r²SCAN": 1.0, "r²SCAN": 1.0, "HSEsol": 1.0}, {"member": "Ti on a site of Al", "HSE06": 7.1, "DD-r²SCAN": 7.2, "r²SCAN": 7.3, "HSEsol": 6.8}, {"member": "Y on a site of Al", "HSE06": 16.3, "DD-r²SCAN": 16.4, "r²SCAN": 16.5, "HSEsol": 15.8}, {"member": "Zn on a site of Al", "HSE06": 9.1, "DD-r²SCAN": 9.2, "r²SCAN": 7.9}, {"member": "Zr on a site of Al", "HSE06": 12.5, "DD-r²SCAN": 12.6, "r²SCAN": 12.8, "HSEsol": 12.1}, {"member": "a vacancy of Al", "HSE06": 10.9, "DD-r²SCAN": 10.5, "r²SCAN": 10.3}], "agreement": {"margin": 0.7, "all methods": {"on_each_member's_sign": {"agree": 12, "disagree": 0, "too_close_to_tell": 1}, "on_each_pair's_order": {"agree": 72, "disagree": 0, "too_close_to_tell": 6}}, "DD-r²SCAN against HSE06": {"on_each_member's_sign": {"agree": 12, "disagree": 0, "too_close_to_tell": 1}, "on_each_pair's_order": {"agree": 73, "disagree": 0, "too_close_to_tell": 5}, "mean_difference": -0.00769, "mean_absolute_difference_as_percent_of_the_mean_size": 1.3, "mean_absolute_difference_in_changes_between_members_as_percent_of_their_mean_size": 2.6}, "r²SCAN against HSE06": {"on_each_member's_sign": {"agree": 12, "disagree": 0, "too_close_to_tell": 1}, "on_each_pair's_order": {"agree": 72, "disagree": 0, "too_close_to_tell": 6}, "mean_difference": -0.254, "mean_absolute_difference_as_percent_of_the_mean_size": 4.1, "mean_absolute_difference_in_changes_between_members_as_percent_of_their_mean_size": 8.5}, "HSEsol against HSE06": {"on_each_member's_sign": {"agree": 6, "disagree": 0}, "on_each_pair's_order": {"agree": 14, "disagree": 0, "too_close_to_tell": 1}, "mean_difference": -0.317, "mean_absolute_difference_as_percent_of_the_mean_size": 3.5, "mean_absolute_difference_in_changes_between_members_as_percent_of_their_mean_size": 2.8}}}]}